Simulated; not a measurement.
{"reaction": "IrCp(CO)2 + N2H4 → Ir(NH2NH)(CO)2 + CpH", "what": "Protolysis in the gas: the NH2NH of N2H4 takes the place of Cp on Ir, and that leaves with its H.", "abbreviations": {"CpH": "cyclopentadiene, C5H6", "Cp": "cyclopentadienyl, C5H5"}, "about": "One reaction of two uncharged molecules in the gas. The first is a precursor for atomic layer or chemical vapour deposition, a fragment of one or the product of its earlier exchanges, and the other a co-reactant, etchant, by-product or radical that it may meet. Such reactions run where doses overlap, and are only analogues of those on a surface. The reaction was listed by rule, so the same pair may react faster in another way, and its molecules may never have been made. Each is taken as a monomer, though some, such as BH3 and many of Al's, dimerise. Formulas show which atoms are joined, and no multiple bonds.", "method": {"program": "PySCF 2.15.1, in Gaussian basis sets with density fitting. Elements beyond Kr have scalar-relativistic core potentials, and lighter ones no relativity.", "search": "The learned potential OrbMol-v2 searched each molecule's shapes, conformers and spins. It sought the path from random guesses with the bonds half made, and by drawing the free molecules together, and followed each saddle down on both sides. Isomers of one complex are taken to interconvert freely.", "structures": "The lowest few forms of each molecule and the lowest path's saddles were relaxed in ωB97X-D3(BJ), in def2-TZVP with def2-SVP on C and H. So were that path's intermediates, and the reactants' complex and the deepest one where the potential binds them by over 34 kJ/mol, in one whole spin. That functional also gave the harmonic vibrations (by finite differences), the dipoles, the Mayer bond orders and the Hirshfeld charges, whose free atoms are spherical, spin-restricted Hartree–Fock ones.", "energies": "Single points on those structures in def2-TZVPD, with no counterpoise correction. ωB97M-V is the main method, and each molecule has the spin that is lowest in it. Open shells are unrestricted, and so is a singlet saddle, pair's complex or molecule with a partly filled d shell, where ωB97X-D3(BJ) finds that lower. Those states were tested for stability only in that functional, from which the others start. The d⁰ molecules of Cr, Ru and Os were tested too, unless a doubt says otherwise, but are taken as open shells only where all four functionals prefer that by 8 kJ/mol or more, since exact exchange favours it. Other singlet molecules are restricted and untested. r²SCAN has no exact exchange, and usually puts barriers too low. Spin–orbit coupling is left out, but for the levels of free O, OH and halogen atoms, which are from separate first-order PBE0 runs in our DFT code.", "CCSD(T)": "On restricted Hartree–Fock orbitals with a frozen core, in def2-TZVPP, plus MP2's change on going to def2-QZVPP. It isn't extrapolated to a complete basis. Transition metals' outer s and p shells, and the d shells of Ga to Br and In to I, are correlated in these valence bases with no counterpoise correction, which overbinds their saddles and complexes (by up to 26 kJ/mol, or 39%, in a few tests in MP2).", "thermal_terms": "Ideal gases at 1 bar, of rigid rotors with unscaled harmonic vibrations, each in one conformer. The entropy of modes under about 100 cm⁻¹ is damped by Grimme's formula. All the methods share these terms.", "rates": "Transition-state theory from the free reactants over each saddle, with Eckart's tunnelling. That is in series with their meeting, as hard spheres 5 Å across, and with the products' parting, by detailed balance with such a meeting (or for a single product, with its falling apart at kT/h). They're forward rates, in the limit of high pressure, with any complex in a steady state. An error of 10 kJ/mol changes one eightfold at 300 °C. The shared entropies' error can be tenfold too, and isn't in the spread."}, "known_errors": ["Against measurements on small molecules, ωB97M-V missed three of our five marks. Its reaction enthalpies are off by 7 kJ/mol on average (8%) in 27 cases with no transition metal, which passed, and by 20 (24%) in 14 with one, which missed. Its 16 rates of abstraction are off threefold on average, which passed. Its 12 other rates are off twentyfold, and their changes between like cases by 106%, which missed. The worst are its only two of transition metals: Ti(NMe2)4 with NH3 is ten million times too slow, for no known reason, and Fe(CO)4 with H2, which changes spin, 20,000 times too fast. Its 20 activation energies are off by 7 kJ/mol (42%), which missed. In that order CCSD(T), which lacks that Ti case, is off by 6%, 16%, elevenfold, eightfold and 21%. Four more cases have no calculated rate. Nearly all the rates are of silanes and germanes, and none is of Mo, W, Ru, Rh or Ir, nor of an exchange between centres, a silylation, an addition to an oxo or a transfer of O.", "In 47 random cases with a rate, most of them small, a separate search from other random starts gave one over ten times higher in 1 (2%), by 300,000 times, and over ten times lower in 2.", "DFT refines only the potential's lowest saddle for a stage, unless that fails. "], "molecules": {"IrCp(CO)2": {"spin": "singlet", "reacting_bonds": ["Ir–C 2.24 Å, order 0.39; summed over that group's 5 donor atoms, 1.81"], "charges_e": ["Ir +0.04"], "dipole_D": 3.57, "symmetry_number": 1}, "N2H4": {"spin": "singlet", "reacting_bonds": ["H–N 1.02 Å, order 0.99"], "dipole_D": 2.04, "symmetry_number": 2}, "Ir(NH2NH)(CO)2": {"spin": "singlet", "reacting_bonds": ["Ir–N 2.03 Å, order 0.73; summed over that group's 2 donor atoms, 1.27"], "charges_e": ["Ir +0.01"], "dipole_D": 4.49, "symmetry_number": 1}, "CpH": {"spin": "singlet", "reacting_bonds": ["H–C 1.11 Å, order 0.92"], "dipole_D": 0.49, "symmetry_number": 2}}, "reaction_enthalpy_at_298_K_kJ_mol": {"ωB97M-V": 94.3, "PW6B95-D3(BJ)": 91.5, "PBE0-D3(BJ)": 88.8, "r²SCAN-D4": 72.1, "CCSD(T)": 92.7, "range": "22.2 kJ/mol, 25% of their mean size", "signs": "agree"}, "of_which_zero_point_kJ_mol": -1.9, "reaction_entropy_at_298_K_J_mol_K": 9.8, "ωB97M-V_reaction_free_energy_at_1_bar_kJ_mol": {"100 °C": 90.4, "200 °C": 89.1, "300 °C": 87.7, "400 °C": 86.2}, "paths": [{"whole_spin": "singlet", "tries": 288, "path": "The lowest that one search found. A lower one may exist.", "another_search": "Those tries were in two searches, and the other's path is 0.4 powers of ten slower at 300 °C in ωB97M-V.", "stages": [{"imaginary_mode_cm-1": "343i", "enthalpy_over_the_free_reactants_at_298_K_kJ_mol": {"ωB97M-V": 116.1, "PW6B95-D3(BJ)": 114.7, "PBE0-D3(BJ)": 97.3, "r²SCAN-D4": 76.0, "range": "40.1 kJ/mol, 40% of their mean size", "signs": "agree"}, "of_which_zero_point_kJ_mol": -5.9, "entropy_at_298_K_J_mol_K": -163.8, "parting": ["Ir–C 2.39 Å, order 0.33; summed over that group's 5 donor atoms, 0.67", "H–N 1.68 Å, order 0.16"], "forming": ["Ir–N 2.06 Å, order 0.63; summed over that group's 2 donor atoms, 0.70", "H–C 1.18 Å, order 0.72"], "charge_on_the_first_reactants_atoms_e": 0.07, "structure_Å": "Ir 0.00 0.00 0.00; C 3.08 0.45 0.20; H 3.70 -0.30 -0.28; C 3.16 0.86 1.50; H 3.84 0.47 2.25; C 2.06 1.81 1.78; H 2.22 2.67 2.45; C 1.42 2.05 0.48; H 0.71 2.85 0.26; C 2.01 1.21 -0.46; H 1.94 1.32 -1.55; C -0.24 0.21 -1.85; O -0.42 0.34 -2.98; C -1.45 -1.14 0.12; O -2.34 -1.85 0.20; N 0.25 -0.23 2.04; H 1.29 1.07 2.29; H -0.57 -0.04 2.60; N 0.76 -1.49 2.48; H 1.74 -1.52 2.21; H 0.32 -2.26 1.97"}], "lowest_complexes_found": [{"what": "the products' complex", "enthalpy_over_the_free_reactants_at_298_K_kJ_mol": {"ωB97M-V": 74.8, "PW6B95-D3(BJ)": 77.2, "PBE0-D3(BJ)": 65.1, "r²SCAN-D4": 46.8, "range": "30.4 kJ/mol, 46% of their mean size", "signs": "agree"}, "entropy_at_298_K_J_mol_K": -165.3, "parting": ["Ir–C 2.22 Å, order 0.51; summed over that group's 5 donor atoms, 1.12", "H–N 4.71 Å, order 0.00"], "forming": ["Ir–N 1.98 Å, order 0.81", "H–C 1.10 Å, order 0.92"], "charge_on_the_first_reactants_atoms_e": 0.09}]}], "rates": {"°C": [100, 200, 300, 400], "log10_rate_constant_cm3_per_molecule_and_s": {"ωB97M-V": [-31.3, -27.7, -25.4, -23.7], "PW6B95-D3(BJ)": [-31.1, -27.6, -25.2, -23.6], "PBE0-D3(BJ)": [-28.6, -25.6, -23.7, -22.3], "r²SCAN-D4": [-25.7, -23.3, -21.7, -20.6], "range": [5.6, 4.4, 3.7, 3.1]}, "ωB97M-V_log10_chance_per_collision": [-21.9, -18.4, -16.1, -14.4], "ωB97M-V_limited_at_300_°C_by": "a saddle", "ωB97M-V_tunnelling_factor_at_the_highest_saddle": [1.1, 1.0, 1.0, 1.0]}, "run_times": ["search over shapes, conformers and spins, with the learned potential OrbMol-v2, 4 runs (6 to 15 atoms): 16 to 77 s each on 4 vCPUs (AMD EPYC).", "ωB97X-D3(BJ) relaxations and vibrations, and single points in four functionals, in PySCF, 2 runs (10 to 15 atoms): 642 to 1,219 s each on 8 vCPUs (Intel Xeon).", "ωB97X-D3(BJ) relaxations and vibrations, and single points in four functionals, in PySCF, 2 runs (6 to 11 atoms): 35 to 154 s each on 4 vCPUs (AMD EPYC).", "search for a reaction's path, with the learned potential OrbMol-v2, 3 runs (21 atoms): 993 to 1,566 s each on 16 vCPUs (AMD EPYC).", "ωB97X-D3(BJ) saddle search and vibrations, and single points in four functionals, in PySCF, 2 runs (21 atoms): 1,483 to 1,659 s each on 16 vCPUs (AMD EPYC).", "ωB97X-D3(BJ) relaxation of a complex, its vibrations, and single points in four functionals, in PySCF, 2 runs (21 atoms): 2,017 to 2,044 s each on 16 vCPUs (AMD EPYC).", "CCSD(T) in a triple-zeta basis, and MP2 in that and a quadruple-zeta one, in PySCF (15 atoms): 4,199 s on 32 vCPUs (AMD EPYC).", "CCSD(T) in a triple-zeta basis, and MP2 in that and a quadruple-zeta one, in PySCF (6 atoms): 22 s on 4 vCPUs (AMD EPYC).", "CCSD(T) in a triple-zeta basis, and MP2 in that and a quadruple-zeta one, in PySCF (10 atoms): 1,111 s on 16 vCPUs (AMD EPYC).", "CCSD(T) in a triple-zeta basis, and MP2 in that and a quadruple-zeta one, in PySCF (11 atoms): 295 s on 8 vCPUs (AMD EPYC)."]}